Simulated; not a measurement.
{"series": "The Σ5 (310)[001] symmetric tilt boundary in fluorite crystals", "what_changes": "the crystal", "about": "These values are gathered from the members' own records, and the series may have further members that aren't given here. A pair of members is compared in the methods that have both. The methods disagree on it if two put it in opposite orders, each by more than any stated margin, and it's otherwise too close to tell if one is within that margin. Signs are counted likewise. A percentage is null where the mean size is within the margin. Agreement between methods doesn't show that they're right.", "quantities": [{"quantity": "the boundary's energy, in J/m²"}, {"quantity": "the work of separation, in J/m²"}, {"quantity": "the excess volume, in Å³/Å²", "methods_and_checks": ["DFT at 0 K in the DFT code, on the lowest form that a search with potentials found, but for any that was set aside. r²SCAN relaxed it, and PBEsol and RPBE are single points, scaled to their own bulk volumes. The boundary has the crystal's own composition. The parted faces keep the boundary's repeat, with no larger reconstruction, and may keep part of the boundary. A larger repeat or a further search may find a weaker cut. Our energies of conducting compounds' boundaries have no lab check, as we found no usable measurement."], "members": [{"member": "CoSi2", "note": "So one of another composition may be lower. Few or none of the search's random starts led straight to this form, so a lower one may well exist.", "r²SCAN": 0.22}, {"member": "NiSi2", "r²SCAN": 0.36}]}]}